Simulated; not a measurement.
{"property": "energy of slip along a plane", "host": "InSb", "host_structure": "zinc-blende", "slip": "slip by 1/2[1 -1 0] on (1 1 1), in the glide set", "series": ["The slip by 1/2[1 -1 0] on (1 1 1), in the glide set in zinc-blende crystals", "Slip in zinc-blende InSb"], "definition": "It's the generalised stacking-fault energy: the excess over the perfect crystal, for each unit of area, as the crystal above a plane slips on that below. Its highest value is the unstable fault energy, and isn't a dislocation's Peierls barrier. On the straight path the atoms and the cell relax only along the normal. Its second half mirrors its first. On the free path they also relax sideways, at right angles to the vector. No atom relaxes along the vector, and the plane keeps its smallest cell, so a lower route may exist.", "method": "r²SCAN, with plane waves and PAW, in a leaning periodic cell of 12 atoms with no vacuum, and one slip plane in its 23 Å. The learned potential PET-MAD mapped 187 shifts, up to 1.6 Å to either side of the straight path. Its lowest route gave the free path's starts. The plane waves faded out smoothly about a cutoff of 360 eV, with Gaussian smearing of 0.05 eV, and energies are taken to zero width. It was relaxed on 6×6×1 (generalised) k-points, and its energy is on 10×10×1 (generalised). The DFT code's search for lower electronic states ran on each final structure, and included magnetic ones. HSE06, PBEsol and LDA repeated the highest points as single points on r²SCAN's structures, at 300, 300 and 300 eV. The structures were scaled by 0.995 for PBEsol and 0.984 for LDA, which brings the pure host to that functional's own volume. HSE06 took the coarser mesh, and its energies add r²SCAN's change from that to the finer one. There is no spin–orbit coupling, and no vibration or temperature. Neighbours are listed out to 3.46 Å, or to 1.22 times the nearest one's distance if that is more.", "known_errors": "The energy of slip hasn't been checked against measurements. Cells half as long again moved six curves' tops by 0.3% on average. A search on a wider grid, with about four times the points, found no lower unbroken path for any of 20 curves drawn at random.", "doubts": ["Some of these results are doubtful; see the notes after them."], "geometry_r2SCAN": {"vector_in_the_printed_cells_ang": [2.318, -4.014, 0.0], "its_length_ang": 4.635, "gap_between_the_atomic_planes_ang": 0.946}, "straight_path": {"highest_energy_mJ_per_m2": {"r2SCAN": 2246, "HSE06": 2332, "PBEsol": 2128, "LDA": 2256}, "agreement": "The methods agree on the sign. They span 204, or 9% of their mean size.", "its_share_of_the_vector": 0.5, "steepest_slope_r2SCAN_GPa": 19.8, "curve_r2SCAN": {"share_of_the_vector": [0.062, 0.125, 0.188, 0.25, 0.312, 0.375, 0.438, 0.5], "energy_mJ_per_m2": [216, 740, 1283, 1686, 1964, 2139, 2230, 2246], "restoring_stress_GPa": [14.28, 19.78, 16.62, 11.28, 7.28, 4.23, 1.87, 0.0], "expansion_along_the_normal_ang": [0.07, 0.28, 0.54, 0.83, 1.04, 1.17, 1.25, 1.27], "gap_on_the_mesh_eV": [0.54, 0.05, 0.0, 0.0, 0.0, 0.0, 0.0, 0.0], "shortest_distance_across_the_plane_ang": ["Sb–In 2.64", "Sb–In 2.55", "Sb–In 2.52", "Sb–In 2.53", "Sb–In 2.55", "Sb–In 2.56", "Sb–In 2.57", "Sb–In 2.57"]}, "at_the_highest_point_r2SCAN": {"on_the_coarser_mesh_mJ_per_m2": 2213, "nearest_inequivalent_atoms": [{"element": "Sb", "height_ang": -4.88, "neighbours_ang": "3 In at 2.836, 1 In at 2.848", "bader_charge_e": -0.5}, {"element": "In", "height_ang": -3.95, "neighbours_ang": "3 Sb at 2.836, 1 Sb at 2.845", "bader_charge_e": 0.54}, {"element": "Sb", "height_ang": -1.1, "neighbours_ang": "1 In at 2.575, 1 In at 2.845", "bader_charge_e": -0.4}, {"element": "In", "height_ang": 1.1, "neighbours_ang": "1 Sb at 2.575, 1 Sb at 2.806", "bader_charge_e": 0.35}, {"element": "Sb", "height_ang": 3.91, "neighbours_ang": "1 In at 2.806, 3 In at 2.848", "bader_charge_e": -0.5}, {"element": "In", "height_ang": 4.88, "neighbours_ang": "1 Sb at 2.829, 3 Sb at 2.848", "bader_charge_e": 0.52}], "cell_ang": [[4.635, 0.0, 0.0], [2.318, 4.014, 0.0], [-1.159, 2.007, 23.983]], "atoms_ang": ["In 2.318 1.338 0.473", "Sb 2.318 1.338 3.311", "In 4.635 2.676 4.262", "Sb 4.635 2.676 7.111", "In 2.318 4.014 8.050", "Sb 2.318 4.014 10.896", "In 1.159 3.345 13.095", "Sb 1.159 3.345 15.901", "In 3.476 4.683 16.874", "Sb 3.476 4.683 19.703", "In 3.476 2.007 20.667", "Sb 3.476 2.007 23.500"]}}, "free_path": {"highest_energy_mJ_per_m2": {"r2SCAN": 911, "HSE06": 928, "PBEsol": 887, "LDA": 942}, "agreement": "The methods agree on the sign. They span 55, or 6% of their mean size.", "its_share_of_the_vector": 0.25, "curve_r2SCAN": {"share_of_the_vector": [0.062, 0.125, 0.188, 0.25, 0.312, 0.375, 0.438, 0.5, 0.562, 0.625, 0.688, 0.75, 0.812, 0.875, 0.938], "energy_mJ_per_m2": [197, 559, 819, 911, 834, 583, 227, 32.6, 227, 583, 834, 911, 819, 559, 197], "restoring_stress_GPa": [11.85, 11.49, 6.03, 0.33, -5.69, -11.27, -11.61, 0.0, 11.61, 11.27, 5.69, -0.32, -6.03, -11.49, -11.85], "expansion_along_the_normal_ang": [0.06, 0.2, 0.31, 0.34, 0.3, 0.21, 0.08, 0.02, 0.08, 0.21, 0.3, 0.34, 0.31, 0.2, 0.06], "move_to_the_side_ang": [-0.11, -0.35, -0.59, -0.75, -0.84, -1.04, -1.24, -1.33, -1.24, -1.04, -0.84, -0.75, -0.59, -0.35, -0.11], "gap_on_the_mesh_eV": [0.55, 0.12, 0.03, 0.0, 0.02, 0.14, 0.5, 0.76, 0.5, 0.14, 0.02, 0.0, 0.03, 0.12, 0.55], "shortest_distance_across_the_plane_ang": ["Sb–In 2.68", "Sb–In 2.65", "Sb–In 2.67", "Sb–In 2.69", "Sb–In 2.67", "Sb–In 2.65", "Sb–In 2.69", "Sb–In 2.84", "Sb–In 2.69", "Sb–In 2.65", "Sb–In 2.67", "Sb–In 2.69", "Sb–In 2.67", "Sb–In 2.65", "Sb–In 2.68"]}, "at_the_highest_point_r2SCAN": {"on_the_coarser_mesh_mJ_per_m2": 906, "nearest_inequivalent_atoms": [{"element": "Sb", "height_ang": -4.44, "neighbours_ang": "1 In at 2.832, 3 In at 2.839", "bader_charge_e": -0.52}, {"element": "In", "height_ang": -3.5, "neighbours_ang": "1 Sb at 2.809, 1 Sb at 2.832, 2 Sb at 2.839", "bader_charge_e": 0.56}, {"element": "Sb", "height_ang": -0.69, "neighbours_ang": "2 In at 2.696, 1 In at 2.809", "bader_charge_e": -0.58}, {"element": "In", "height_ang": 0.69, "neighbours_ang": "2 Sb at 2.696, 1 Sb at 2.806", "bader_charge_e": 0.53}, {"element": "Sb", "height_ang": 3.49, "neighbours_ang": "1 In at 2.806, 3 In at 2.834", "bader_charge_e": -0.52}, {"element": "In", "height_ang": 4.42, "neighbours_ang": "4 Sb at 2.834", "bader_charge_e": 0.54}], "cell_ang": [[4.635, 0.0, 0.0], [2.318, 4.014, 0.0], [-0.066, -1.376, 23.051]], "atoms_ang": ["In 2.368 1.367 0.411", "Sb 2.367 1.367 3.249", "In 4.685 2.705 4.198", "Sb 4.670 2.696 7.037", "In 4.665 0.017 7.978", "Sb 4.615 -0.012 10.786", "In 2.298 -0.011 12.162", "Sb 2.298 -0.012 14.968", "In 4.613 1.325 15.899", "Sb 4.622 1.330 18.734", "In 2.305 2.669 19.683", "Sb 2.302 2.667 22.517"]}}, "perfect_crystal_r2SCAN": {"space_group": "F-43m (216)", "unstrained_cell_to_which_the_indices_refer": {"a_ang": 6.555, "b_ang": 6.555, "c_ang": 6.555, "alpha": 90.0, "beta": 90.0, "gamma": 90.0}, "bulk_modulus_at_fixed_shape_and_sites_GPa": 43, "unstrained_gap_eV": 0.03, "atoms": [{"element": "In", "neighbours_ang": "4 Sb at 2.839", "bader_charge_e": 0.54}, {"element": "Sb", "neighbours_ang": "4 In at 2.839", "bader_charge_e": -0.54}]}, "notes_on_the_results": {"doubts": ["In HSE06 the DFT code warned of gap_may_close. That is a numerical caution on a cell with little or no gap, and not a finding."]}, "run_times": ["r²SCAN relaxation of the perfect crystal, in the DFT code (2 atoms): 9 s on 8 vCPUs (AMD EPYC).", "a search of paths of slip on the learned potential PET-MAD (6 atoms): 21 s on 16 vCPUs (AMD EPYC).", "r²SCAN single points of the perfect crystal, in the DFT code (12 atoms): 48 s on 8 vCPUs (Intel Xeon).", "r²SCAN relaxations and single points along a slip, in the DFT code, 3 runs (12 atoms): 234 to 606 s each on 16 vCPUs (AMD EPYC, Intel Xeon, Intel Xeon 6975P-C).", "HSE06 single points on r²SCAN's structures, in the DFT code (12 atoms): 200 s on 16 vCPUs (AMD EPYC).", "PBEsol search for the perfect crystal's volume, in the DFT code (2 atoms): 16 s on 8 vCPUs (Intel Xeon).", "PBEsol single points on r²SCAN's structures, in the DFT code (12 atoms): 71 s on 16 vCPUs (Intel Xeon 6975P-C).", "LDA search for the perfect crystal's volume, in the DFT code (2 atoms): 14 s on 8 vCPUs (Intel Xeon).", "LDA single points on r²SCAN's structures, in the DFT code (12 atoms): 56 s on 16 vCPUs (AMD EPYC)."]}